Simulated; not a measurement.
{"formula": "Fr2Rh3Se4", "space_group": "Fmmm", "property": "relaxed structure and formation energy", "method": {"name": "r²SCAN+rVV10", "program": "dft", "known_error": "On compounds with a large volume per atom in our tests, it missed measured formation enthalpies by 0.06 eV per atom and volumes by 1.7% on average."}, "notes": ["A learned potential took the relaxation's first steps, and DFT finished it. No distortion of lower symmetry was looked for, except any that an order of spins or orbitals brings, so the crystal may be unstable against one.", "The values with spin–orbit coupling rest on a further run, with no atom moved and the spins started along c. All the others leave it out.", "The hull is built from a list of measured and predicted phases of these elements, in the same method. Most of those were relaxed by a learned potential and then loosely by DFT, which in a few left the potential's cell as it was.", "A label such as Rh1 counts that element's sites, in the structure's order.", "The formation energy is relative to bcc Fr (a calculated form, as the solid has never been made), fcc Rh and trigonal Se.", "Our list of phases has no other structure of this formula, so none was compared.", "Nearly all the compounds of Fr from which the hull is built are copies of like elements' compounds, so a missing competing phase is likelier than usual.", "Francium has no stable isotope, so this crystal is radioactive.", "Its gap is called direct or indirect in the zone of the magnetic cell, which is twice as large as the crystal's primitive cell and folds its bands.", "Without a U, the gap in r²SCAN+rVV10 of a compound with moments on an open d shell can be several times too narrow.", "The magnetic orders were compared without spin–orbit coupling, which is strong on Rh, and can change which is lowest.", "r²SCAN+rVV10 can choose the wrong magnetic order, or give one to a crystal that really has none."], "caution": "Some of these results are doubtful; see the notes after them.", "structure": {"cell": {"a": 6.267, "b": 10.763, "c": 15.084}, "sites": [["Fr", "8i", 0, 0, 0.3412], ["Rh", "4a", 0, 0, 0], ["Rh", "8e", 0.25, 0.25, 0], ["Se", "16m", 0, 0.1672, 0.1099]], "relaxed_in": "r²SCAN+rVV10", "before_relaxation": {"source": "a guess, made by putting other elements into another crystal's structure, with its cell estimated from like compounds, by learned potentials and a fit to DFT's volumes", "space_group": "Fmmm", "cell": {"a": 6.212, "b": 10.581, "c": 15.604}, "sites": [["Fr", "8i", 0, 0, 0.3405], ["Rh", "4a", 0, 0, 0], ["Rh", "8e", 0.25, 0.25, 0], ["Se", "16m", 0, 0.1677, 0.1098]]}}, "values": {"formation_energy_eV_per_atom": -0.725, "energy_above_hull_meV_per_atom": 0, "band_gap_eV": 0.57, "gap_is_direct": false, "least_direct_gap_eV": 0.76, "density_g_per_cm3": 6.99, "volume_Å3_per_atom": 28.26, "magnetic_order": "antiferromagnetic", "kind_of_order_is_decided_in_this_method": false, "net_moment_μB_per_formula_unit": 0.0, "formation_energy_with_spin_orbit_eV_per_atom": -0.726, "band_gap_with_spin_orbit_eV": 0.56, "dimensions_of_bonding": 3, "is_polar": false, "nearest_neighbours_Å": {"Rh–Se": 2.45, "Fr–Se": 3.66}, "neighbours": {"Fr": "8 Se (2 at 3.66, 4 at 3.69 and 2 at 3.92 Å) and 6 Rh (4 at 3.93 and 2 at 3.94 Å)", "Rh1": "4 Se at 2.45 Å and 4 Rh at 3.11 Å [RhSe₄ square, angles 85 to 95°]", "Rh2": "4 Se at 2.45 Å and 4 Rh (2 at 3.11 and 2 at 3.13 Å) [RhSe₄ square, angles 85 to 95°]", "Se": "3 Rh at 2.45 Å and 4 Fr (1 at 3.66, 2 at 3.69 and 1 at 3.92 Å)"}, "lowest_mixture_of_other_formulas": [{"formula": "FrRh5Se8", "space_group": "C2/m", "share_of_atoms": 0.622, "formation_energy_eV_per_atom": -0.617, "structure_is_by_analogy": true}, {"formula": "Fr2Se", "space_group": "Pnma", "share_of_atoms": 0.267, "formation_energy_eV_per_atom": -1.234, "structure_is_by_analogy": true}, {"formula": "Rh", "share_of_atoms": 0.111}], "energy_above_that_mixture_meV_per_atom": -12}, "notes_on_the_results": {"notes": ["Through its 4 Se, each Rh shares edges with 4 Rh. That count leaves out Fr.", "The relaxed crystal is itself among the listed phases, one built by analogy with a form of Cs₂Rh₃Se₄.", "The magnetic order is undecided, since the lowest states are too close to rank with confidence."]}, "run_times": {"relaxation_and_ground_state": ["The learned potential PET-MAD, first guess at the structure, which DFT may not use (9 atoms): 16 s on 4 vCPUs (AMD EPYC).", "r²SCAN+rVV10 single point, 12 runs: from 22 s (9 atoms, 48 k-points, light settings) to 2.0 min (18 atoms, 24 k-points, spin-polarised, light settings) on 4 vCPUs (Intel Xeon), summing to 15 min.", "r²SCAN+rVV10 single point, 7 runs (spin-polarised): from 32 s (9 atoms, 189 k-points) to 84 s (18 atoms, 32 k-points, light settings) on 16 vCPUs, summing to 6.0 min.", "r²SCAN+rVV10 relaxation (9 atoms, 75 k-points, spin-polarised, 6 steps): 2.5 min on 16 vCPUs (Intel Xeon).", "r²SCAN+rVV10 single point with band energies, 3 runs (18 atoms, spin-polarised): from 76 s (24 k-points, bands at 8 k-points) to 2.9 min (96 k-points, bands at 71 k-points) on 16 vCPUs (Intel Xeon), summing to 6.8 min.", "r²SCAN+rVV10+SOC single point with band energies (18 atoms, 24 k-points, bands at 8 k-points): 7.0 min on 16 vCPUs (Intel Xeon).", "Together these used 7.0 vCPU-hours."]}}